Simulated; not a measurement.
{"material": "Fd-3m TiW(100) [bcc (100)] on Pmc2₁ ScAlN₂(010) [wurtzite (10-10)]", "family": "metals on semiconductors and insulators", "design": {"substrate": "ScAlN2", "film": "TiW", "fit": 1}, "method": "One abrupt interface between two stoichiometric slabs in vacuum, at 0 K, with the film strained to the substrate. Indices are on the axes of each space group's standard setting. Each crystal was relaxed beforehand in r²SCAN+rVV10 in VASP. The learned potential PET-MAD ranked its faces and endings, and with D3 chose the arrangement, and but for magnetic metals and some other magnets set the film's thinning and inner displacements and each slab's far face, which DFT holds as they are. r²SCAN+rVV10 in our DFT code (PAW, 480 eV, dipole correction) relaxed up to 6 Å on each side of the interface, and the same atoms of each slab alone, for up to three pairs of endings. The values are those of the pair with the highest work of separation less the cost of its two cuts, which is the potential's less what the bare slabs gain in DFT. Band edges are those of the unstrained bulk crystals in HSE06, plus any spin–orbit shift from r²SCAN in VASP, lined up by the atoms' potentials in each slab's middle, and followed to the interface along any field there.", "check_against_measurements": {"summary": "The barriers were compared with published measurements on 249 pairs, whatever face was measured and with a pair's two barriers related by its measured gap, and were 0.45 eV off for electrons and 0.53 for holes (root mean square), with the largest misses on wide gaps. Their differences between two substrates under one metal beat predicting none, though for electrons only narrowly without the gaps of over 5 eV, but those between two metals on one substrate didn't: they were 0.44 eV off against 0.38, though 70% of those measured at 0.2 eV or more had the right sign. The works were compared with those of 62 pairs, mostly from liquid drops on ceramics or glass and then raised by 28% (the median by which the solid metals' calculated surface energies exceed their liquids' measured surface tensions), and were 0.76 J/m² too high on average, most of all on nitrides, SiC and diamond, and their differences were worse than predicting none (1.04 against 0.54 J/m²). The dipole is unchecked. Where two metals' barriers were calculated to differ by 0.65 eV or more, the measured difference was typically a third of that, so a ranking of metals is the calculation's, and may not hold in real contacts. The 25 electron barriers that were calculated at 0.6 eV or less, with 1.5 eV or more for holes, were 0.5 eV too low on average. About a fifth of the library was added after this comparison: most of its magnets, ordered alloys and semimetals, every crystal of over 24 atoms, and those with Pr, Nd or a noble gas. Eleven electron barriers with those metals, seven of them Cr's, were then 0.77 eV off, or 0.43 without Cr on BN, which was 2.2 eV too low. Three more were stopped unfinished.", "properties": {"electron barrier": {"bar": "missed, with an error in a change of substrate of 0.63 eV, against a bar of 0.40 and 1.31 for predicting no change", "least_change_taken_as_resolved": "0.65 eV"}, "hole barrier": {"bar": "missed, with an error in a change of substrate of 0.80 eV, against a bar of 0.40 and 1.71 for predicting no change", "least_change_taken_as_resolved": "0.8 eV"}}, "failed": {"a barrier's change between two metals on one substrate": "an error of 0.44 eV, against a bar of 0.40 and 0.38 for predicting no change", "work of separation": "an error in a change of 1.04 J/m², against a bar of 0.45 and 0.54 for predicting no change"}}, "known_limit": "Against measurements of liquid metals on crystals with a gap, this method's works of separation did worse than predicting no change. They are those of ideal, clean faces, and can be many times the measured ones, above all on diamond, SiC and nitrides.", "warnings": ["Under this face, ScAlN₂'s ordered cell has planes with unlike shares of Sc and Al, where a random alloy's are alike. So its bare levels and the values belong to this ordering and ending, and needn't be the alloy's.", "ScAlN₂ is a small ordered cell, which stands for a crystal whose mixed atoms are usually disordered. Its gap and band edges may differ from a random one's by a few tenths of an eV.", "TiW is a small ordered cell, which stands for a crystal whose mixed atoms are usually disordered.", "Nothing tests how far the two crystals would react in time, or whether this interface could be grown. Other faces, endings or oxygen contents can give very different values."], "substrate": {"formula": "ScAlN2", "space_group": "Pmc2_1", "lattice_lengths_A": [3.322, 5.916, 4.934], "face": "(010)", "cells_in_the_ending": 1, "outer_planes_before_relaxing": "ScN, AlN at 1.0 Å, AlN at 2.8 Å", "on_the_relaxed_bare_face": "each element's outermost atom lies at a depth of 0.0 Å for Sc, 0.0 Å for N and 0.9 Å for Al", "hse06_gap_eV": 4.21, "r2scan_rvv10_gap_without_spin_orbit_coupling_eV": 3.37, "spin_orbit_coupling_included": false, "bare_ionisation_energy_eV": 4.51, "bare_electron_affinity_eV": 0.3}, "film": {"formula": "TiW", "space_group": "Fd-3m", "lattice_lengths_A": [6.341, 6.341, 6.341], "face": "(100)", "cells_in_the_ending": 1, "outer_planes_before_relaxing": "TiW, TiW at 1.6 Å", "on_the_relaxed_bare_face": "each element's outermost atom lies at a depth of 0.0 Å for Ti and 0.2 Å for W", "note": "The lattice lengths are the unstrained crystal's, and the bare levels the strained film's.", "bare_work_function_eV": 3.71}, "fit": "3 cells of TiW(100) on 4 of ScAlN₂(010), with [001] along [100], in 65.6 Å² and 176 atoms; the film is strained by +4.8% and +3.7% in the plane and −4.8% along its normal", "values": {"electron_barrier_eV": 1.6, "hole_barrier_eV": 2.61, "work_of_separation_J_per_m2": 2.65, "shortest_distance_across_A": 1.94, "interface_dipole_eV": 1.8}, "standard_errors": {}, "definitions": {"electron_barrier_eV": "The substrate's conduction edge less the Fermi level.", "hole_barrier_eV": "The Fermi level less the substrate's valence edge.", "work_of_separation_J_per_m2": "The energy to part the interface into two relaxed slabs, with the film still strained.", "shortest_distance_across_A": "The shortest distance between an atom of the substrate and one of the film.", "interface_dipole_eV": "How far joining raises the film's levels against the substrate's, from where a common vacuum level puts them."}, "search": ["the learned potential PET-MAD, with D3's dispersion, relaxed 32 placings, and has a work of separation of 2.89 J/m² for this one", "ScAlN₂ ends, before relaxing and in one cell of its face, in ScN, AlN at 1.0 Å, AlN at 2.8 Å", "TiW ends, before relaxing and in one cell of its face, in TiW, TiW at 1.6 Å", "ScAlN₂'s indices are on its ordered cell's axes, and its (010) is the (10-10) face of its parent wurtzite", "TiW's indices are on its ordered cell's axes, and its (100) is the (100) face of its parent bcc"], "other_endings": [], "bonding": "shortest distance across 1.94 Å (Ti–N, the film's atom first); contacts within 1.17 times their covalent radii and 0.7 Å of both atoms' shortest: Ti–N 3.1 per nm² at 1.94–2.01 Å, W–N 3.1 per nm² at 2.06–2.17 Å, Ti–Sc 3.1 per nm² at 2.73–3.45 Å, W–Sc 3.1 per nm² at 2.74–3.52 Å", "structure": {"cell_A": [[-6.643, 0.0, 0.0], [-3.322, -9.868, 0.0], [0.0, 0.0, 48.0]], "symbols": "Sc N Al N N Al N Sc Sc N Al N N Al N Sc Sc N Al N N Al N Sc Sc N Al N N Al N Sc Sc N Al N N Al N Sc Sc N Al N N Al N Sc Sc N Al N N Al N Sc Sc N Al N N Al N Sc Sc N Al N N Al N Sc Sc N Al N N Al N Sc Sc N Al N N Al N Sc Sc N Al N N Al N Sc Sc N Al N N Al N Sc Sc N Al N N Al N Sc Sc N Al N N Al N Sc Sc N Al N N Al N Sc Ti W Ti W Ti W Ti W Ti W Ti W Ti W Ti W Ti W Ti W Ti W Ti W Ti W Ti W Ti W Ti W Ti W Ti W Ti W Ti W Ti W Ti W Ti W Ti W", "substrate_atoms": 128, "positions_from_the_learned_potential_A": [[-6.65, -4.96, 6.94], [-6.65, -2.07, 6.96], [-4.99, -2.5, 7.8], [-4.99, -4.42, 7.95], [-4.99, -1.96, 9.61], [-4.99, -0.09, 9.73], [-6.65, -4.63, 10.64], [-6.65, -2.46, 10.69], [-6.64, -4.93, 12.76], [-6.64, -2.16, 12.8], [-4.98, -2.56, 13.73], [-4.98, -4.44, 13.85], [-4.98, -1.97, 15.5], [-4.98, -0.09, 15.62], [-6.64, -4.63, 16.55], [-6.64, -2.46, 16.6], [-6.64, -4.93, 18.67], [-6.64, -2.16, 18.72], [-4.98, -2.56, 19.65], [-4.98, -4.44, 19.77], [-4.98, -1.97, 21.42], [-4.98, -0.09, 21.54], [-6.64, -4.63, 22.46], [-6.64, -2.46, 22.51], [-6.65, -4.94, 24.56], [-6.64, -2.16, 24.62], [-4.98, -2.58, 25.49], [-5.0, -4.45, 25.68], [-4.94, -1.96, 27.24], [-4.99, -0.1, 27.39], [-6.69, -4.47, 28.48], [-6.58, -2.29, 28.32], [-3.33, -4.96, 6.94], [-3.33, -2.07, 6.96], [-1.67, -2.5, 7.8], [-1.67, -4.42, 7.95], [-1.67, -1.96, 9.61], [-1.67, -0.09, 9.73], [-3.33, -4.63, 10.64], [-3.33, -2.46, 10.69], [-3.32, -4.93, 12.76], [-3.32, -2.16, 12.8], [-1.66, -2.56, 13.73], [-1.66, -4.44, 13.85], [-1.66, -1.97, 15.5], [-1.66, -0.09, 15.62], [-3.32, -4.63, 16.55], [-3.32, -2.46, 16.6], [-3.32, -4.93, 18.67], [-3.32, -2.16, 18.72], [-1.66, -2.56, 19.65], [-1.66, -4.44, 19.77], [-1.66, -1.97, 21.42], [-1.66, -0.09, 21.54], [-3.32, -4.63, 22.46], [-3.32, -2.46, 22.51], [-3.32, -4.94, 24.57], [-3.32, -2.17, 24.62], [-1.66, -2.59, 25.49], [-1.66, -4.47, 25.7], [-1.65, -1.98, 27.24], [-1.69, -0.13, 27.36], [-3.37, -4.5, 28.37], [-3.27, -2.3, 28.37], [-3.33, -0.03, 6.94], [-6.65, -7.01, 6.96], [-4.99, -7.44, 7.8], [-4.99, -9.36, 7.95], [-4.99, -6.9, 9.61], [-4.99, -5.02, 9.73], [-6.65, -9.56, 10.64], [-6.65, -7.4, 10.69], [-6.64, -9.86, 12.76], [-6.64, -7.09, 12.8], [-4.98, -7.49, 13.73], [-4.98, -9.37, 13.85], [-4.98, -6.9, 15.5], [-4.98, -5.03, 15.62], [-6.64, -9.56, 16.55], [-6.64, -7.4, 16.6], [-6.64, -9.86, 18.67], [-6.64, -7.09, 18.72], [-4.98, -7.49, 19.65], [-4.98, -9.37, 19.77], [-4.98, -6.9, 21.42], [-4.98, -5.03, 21.54], [-6.64, -9.56, 22.46], [-6.64, -7.4, 22.51], [-6.65, -9.86, 24.56], [-6.64, -7.08, 24.64], [-4.98, -7.45, 25.54], [-5.0, -9.33, 25.66], [-4.97, -6.87, 27.33], [-5.02, -4.98, 27.46], [-6.66, -9.72, 28.41], [-6.52, -7.57, 28.44], [-6.65, -0.03, 6.94], [-3.33, -7.01, 6.96], [-8.31, -7.44, 7.8], [-8.31, -9.36, 7.95], [-8.31, -6.9, 9.61], [-8.31, -5.02, 9.73], [-3.33, -9.56, 10.64], [-3.33, -7.4, 10.69], [-3.32, -9.86, 12.76], [-3.32, -7.09, 12.8], [-8.3, -7.49, 13.73], [-8.3, -9.37, 13.85], [-8.3, -6.9, 15.5], [-8.3, -5.03, 15.62], [-3.32, -9.56, 16.55], [-3.32, -7.4, 16.6], [-3.32, -9.86, 18.67], [-3.32, -7.09, 18.72], [-8.3, -7.49, 19.65], [-8.3, -9.37, 19.77], [-8.3, -6.9, 21.42], [-8.3, -5.03, 21.54], [-3.32, -9.56, 22.46], [-3.32, -7.4, 22.51], [-3.32, -9.85, 24.56], [-3.31, -7.08, 24.66], [-8.29, -7.44, 25.58], [-8.3, -9.32, 25.68], [-8.23, -6.88, 27.42], [-8.32, -4.98, 27.5], [-3.37, -9.7, 28.36], [-3.3, -7.47, 28.39], [-2.31, -2.18, 41.06], [-5.64, -8.77, 40.86], [-3.98, -0.54, 39.62], [-0.65, -0.54, 39.6], [-5.64, -8.77, 38.07], [-2.31, -2.19, 38.04], [-0.65, -0.54, 36.54], [-3.97, -0.54, 36.54], [-2.31, -2.18, 34.98], [-5.64, -8.82, 35.05], [-3.96, -0.62, 33.39], [-0.63, -0.61, 33.43], [-5.73, -8.75, 31.99], [-2.3, -2.17, 31.68], [-0.57, -0.11, 30.28], [-3.85, -0.28, 30.47], [-5.63, -5.47, 41.06], [-5.64, -2.19, 40.86], [-7.3, -3.83, 39.62], [-3.97, -3.83, 39.6], [-5.64, -2.19, 38.07], [-5.64, -5.48, 38.04], [-3.97, -3.83, 36.54], [-7.29, -3.83, 36.54], [-5.64, -5.43, 35.08], [-5.63, -2.18, 34.98], [-7.25, -3.72, 33.43], [-3.99, -3.74, 33.47], [-5.61, -2.21, 31.59], [-5.68, -5.42, 32.11], [-3.75, -4.41, 30.28], [-7.16, -4.15, 30.44], [-8.96, -8.76, 41.06], [-2.31, -5.48, 40.86], [-3.98, -7.12, 39.62], [-7.3, -7.12, 39.6], [-2.32, -5.48, 38.07], [-8.96, -8.77, 38.04], [-7.29, -7.12, 36.54], [-3.97, -7.12, 36.54], [-8.96, -8.82, 35.06], [-2.31, -5.44, 35.08], [-4.01, -7.15, 33.65], [-7.3, -7.14, 33.65], [-2.3, -5.42, 32.24], [-8.94, -8.8, 32.07], [-7.62, -6.91, 30.86], [-3.99, -7.09, 31.04]], "relaxed_positions_A": [[-6.65, -4.96, 6.94], [-6.65, -2.07, 6.96], [-4.99, -2.5, 7.8], [-4.99, -4.42, 7.95], [-4.99, -1.96, 9.61], [-4.99, -0.09, 9.73], [-6.65, -4.63, 10.64], [-6.65, -2.46, 10.69], [-6.64, -4.93, 12.76], [-6.64, -2.16, 12.8], [-4.98, -2.56, 13.73], [-4.98, -4.44, 13.85], [-4.98, -1.97, 15.5], [-4.98, -0.09, 15.62], [-6.64, -4.63, 16.55], [-6.64, -2.46, 16.6], [-6.64, -4.93, 18.67], [-6.64, -2.16, 18.72], [-4.98, -2.56, 19.65], [-4.98, -4.44, 19.77], [-4.98, -1.97, 21.42], [-4.98, -0.09, 21.54], [-6.64, -4.63, 22.46], [-6.64, -2.46, 22.51], [-6.71, -4.94, 24.58], [-6.71, -2.16, 24.6], [-5.05, -2.58, 25.51], [-5.06, -4.46, 25.69], [-5.05, -1.96, 27.24], [-5.08, -0.1, 27.42], [-6.75, -4.48, 28.44], [-6.69, -2.3, 28.35], [-3.33, -4.96, 6.94], [-3.33, -2.07, 6.96], [-1.67, -2.5, 7.8], [-1.67, -4.42, 7.95], [-1.67, -1.96, 9.61], [-1.67, -0.09, 9.73], [-3.33, -4.63, 10.64], [-3.33, -2.46, 10.69], [-3.32, -4.93, 12.76], [-3.32, -2.16, 12.8], [-1.66, -2.56, 13.73], [-1.66, -4.44, 13.85], [-1.66, -1.97, 15.5], [-1.66, -0.09, 15.62], [-3.32, -4.63, 16.55], [-3.32, -2.46, 16.6], [-3.32, -4.93, 18.67], [-3.32, -2.16, 18.72], [-1.66, -2.56, 19.65], [-1.66, -4.44, 19.77], [-1.66, -1.97, 21.42], [-1.66, -0.09, 21.54], [-3.32, -4.63, 22.46], [-3.32, -2.46, 22.51], [-3.39, -4.94, 24.59], [-3.39, -2.17, 24.6], [-1.73, -2.58, 25.52], [-1.73, -4.46, 25.69], [-1.73, -1.96, 27.24], [-1.76, -0.1, 27.4], [-3.43, -4.53, 28.35], [-3.37, -2.3, 28.38], [-3.33, -0.03, 6.94], [-6.65, -7.01, 6.96], [-4.99, -7.44, 7.8], [-4.99, -9.36, 7.95], [-4.99, -6.9, 9.61], [-4.99, -5.02, 9.73], [-6.65, -9.56, 10.64], [-6.65, -7.4, 10.69], [-6.64, -9.86, 12.76], [-6.64, -7.09, 12.8], [-4.98, -7.49, 13.73], [-4.98, -9.37, 13.85], [-4.98, -6.9, 15.5], [-4.98, -5.03, 15.62], [-6.64, -9.56, 16.55], [-6.64, -7.4, 16.6], [-6.64, -9.86, 18.67], [-6.64, -7.09, 18.72], [-4.98, -7.49, 19.65], [-4.98, -9.37, 19.77], [-4.98, -6.9, 21.42], [-4.98, -5.03, 21.54], [-6.64, -9.56, 22.46], [-6.64, -7.4, 22.51], [-6.71, -9.86, 24.58], [-6.7, -7.08, 24.62], [-5.05, -7.46, 25.57], [-5.06, -9.34, 25.66], [-5.06, -6.9, 27.36], [-5.1, -5.0, 27.49], [-6.75, -9.69, 28.4], [-6.64, -7.52, 28.5], [-6.65, -0.03, 6.94], [-3.33, -7.01, 6.96], [-8.31, -7.44, 7.8], [-8.31, -9.36, 7.95], [-8.31, -6.9, 9.61], [-8.31, -5.02, 9.73], [-3.33, -9.56, 10.64], [-3.33, -7.4, 10.69], [-3.32, -9.86, 12.76], [-3.32, -7.09, 12.8], [-8.3, -7.49, 13.73], [-8.3, -9.37, 13.85], [-8.3, -6.9, 15.5], [-8.3, -5.03, 15.62], [-3.32, -9.56, 16.55], [-3.32, -7.4, 16.6], [-3.32, -9.86, 18.67], [-3.32, -7.09, 18.72], [-8.3, -7.49, 19.65], [-8.3, -9.37, 19.77], [-8.3, -6.9, 21.42], [-8.3, -5.03, 21.54], [-3.32, -9.56, 22.46], [-3.32, -7.4, 22.51], [-3.39, -9.85, 24.58], [-3.38, -7.08, 24.64], [-8.35, -7.46, 25.58], [-8.37, -9.34, 25.67], [-8.3, -6.91, 27.38], [-8.38, -5.01, 27.5], [-3.44, -9.65, 28.35], [-3.36, -7.42, 28.42], [-2.18, -2.2, 41.08], [-5.5, -8.8, 40.87], [-3.84, -0.57, 39.64], [-0.52, -0.57, 39.62], [-5.51, -8.79, 38.09], [-2.18, -2.21, 38.06], [-0.52, -0.57, 36.56], [-3.84, -0.57, 36.56], [-2.17, -2.21, 34.97], [-5.51, -8.84, 35.07], [-3.8, -0.67, 33.4], [-0.51, -0.64, 33.43], [-5.56, -8.79, 32.0], [-2.13, -2.18, 31.67], [-0.46, -0.12, 30.31], [-3.74, -0.29, 30.49], [-5.5, -5.49, 41.08], [-5.5, -2.22, 40.87], [-7.17, -3.86, 39.64], [-3.84, -3.86, 39.62], [-5.51, -2.21, 38.09], [-5.5, -5.5, 38.06], [-3.84, -3.86, 36.56], [-7.16, -3.86, 36.56], [-5.5, -5.45, 35.08], [-5.49, -2.19, 34.99], [-7.09, -3.7, 33.44], [-3.88, -3.73, 33.49], [-5.43, -2.24, 31.57], [-5.52, -5.42, 32.13], [-3.58, -4.45, 30.28], [-7.07, -4.2, 30.45], [-8.83, -8.78, 41.08], [-2.18, -5.51, 40.87], [-3.84, -7.15, 39.64], [-7.16, -7.15, 39.62], [-2.19, -5.5, 38.09], [-8.83, -8.79, 38.06], [-7.16, -7.15, 36.56], [-3.84, -7.15, 36.56], [-8.82, -8.84, 35.08], [-2.18, -5.46, 35.11], [-3.87, -7.17, 33.68], [-7.15, -7.16, 33.69], [-2.15, -5.35, 32.32], [-8.8, -8.9, 32.13], [-7.51, -6.97, 31.04], [-3.81, -7.09, 31.11]], "largest_force_eV_per_A": 0.061}, "run_times": ["structure search with the learned potential PET-MAD and D3 (176 atoms): 350 s on 16 vCPUs (AMD EPYC).", "r²SCAN+rVV10 potentials and edges of a bulk crystal in our DFT code (8 atoms): 4 s on 16 vCPUs (AMD EPYC).", "HSE06 band edges of a bulk crystal in our DFT code (8 atoms): 5 s on 16 vCPUs (AMD EPYC).", "r²SCAN+rVV10 relaxation of a slab in our DFT code, 3 runs (48 to 176 atoms): 80 to 780 s each on 16 vCPUs (AMD EPYC).", "r²SCAN+rVV10 single point of a slab in our DFT code (176 atoms): 241 s on 60 vCPUs (Intel Xeon).", "r²SCAN+rVV10 single point of a slab in our DFT code, 2 runs (48 to 128 atoms): 26 to 118 s each on 16 vCPUs (AMD EPYC)."]}